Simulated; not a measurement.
{"material": "Pm-3m ThTe(110) on F-43m GaN(110)", "family": "metals on semiconductors and insulators", "design": {"substrate": "GaN F-43m", "film": "ThTe", "fit": 1}, "method": "One abrupt interface between two stoichiometric slabs in vacuum, at 0 K, with the film strained to the substrate. Indices are on the axes of each space group's standard setting. Each crystal was relaxed beforehand in r²SCAN+rVV10 in VASP. The learned potential PET-MAD ranked its faces and endings, and with D3 chose the arrangement, and but for magnetic metals and some other magnets set the film's thinning and inner displacements and each slab's far face, which DFT holds as they are. r²SCAN+rVV10 in our DFT code (PAW, 480 eV, dipole correction) relaxed up to 6 Å on each side of the interface, and the same atoms of each slab alone, for up to three pairs of endings. The values are those of the pair with the highest work of separation less the cost of its two cuts, which is the potential's less what the bare slabs gain in DFT. Band edges are those of the unstrained bulk crystals in HSE06, plus any spin–orbit shift from r²SCAN in VASP, lined up by the atoms' potentials in each slab's middle, and followed to the interface along any field there.", "check_against_measurements": {"summary": "The barriers were compared with published measurements on 249 pairs, whatever face was measured and with a pair's two barriers related by its measured gap, and were 0.45 eV off for electrons and 0.53 for holes (root mean square), with the largest misses on wide gaps. Their differences between two substrates under one metal beat predicting none, though for electrons only narrowly without the gaps of over 5 eV, but those between two metals on one substrate didn't: they were 0.44 eV off against 0.38, though 70% of those measured at 0.2 eV or more had the right sign. The works were compared with those of 62 pairs, mostly from liquid drops on ceramics or glass and then raised by 28% (the median by which the solid metals' calculated surface energies exceed their liquids' measured surface tensions), and were 0.76 J/m² too high on average, most of all on nitrides, SiC and diamond, and their differences were worse than predicting none (1.04 against 0.54 J/m²). The dipole is unchecked. Where two metals' barriers were calculated to differ by 0.65 eV or more, the measured difference was typically a third of that, so a ranking of metals is the calculation's, and may not hold in real contacts. The 25 electron barriers that were calculated at 0.6 eV or less, with 1.5 eV or more for holes, were 0.5 eV too low on average. About a fifth of the library was added after this comparison: most of its magnets, ordered alloys and semimetals, every crystal of over 24 atoms, and those with Pr, Nd or a noble gas. Eleven electron barriers with those metals, seven of them Cr's, were then 0.77 eV off, or 0.43 without Cr on BN, which was 2.2 eV too low. Three more were stopped unfinished.", "properties": {"electron barrier": {"bar": "missed, with an error in a change of substrate of 0.63 eV, against a bar of 0.40 and 1.31 for predicting no change", "least_change_taken_as_resolved": "0.65 eV"}, "hole barrier": {"bar": "missed, with an error in a change of substrate of 0.80 eV, against a bar of 0.40 and 1.71 for predicting no change", "least_change_taken_as_resolved": "0.8 eV"}}, "failed": {"a barrier's change between two metals on one substrate": "an error of 0.44 eV, against a bar of 0.40 and 0.38 for predicting no change", "work of separation": "an error in a change of 1.04 J/m², against a bar of 0.45 and 0.54 for predicting no change"}}, "known_limit": "Against measurements of liquid metals on crystals with a gap, this method's works of separation did worse than predicting no change. They are those of ideal, clean faces, and can be many times the measured ones, above all on diamond, SiC and nitrides. Our DFT code often warns that a k-mesh, which is shifted off Γ, lacks the crystal's symmetry. For 107 bulk crystals with that warning, the HSE06 gaps were within 0.1 eV of VASP's. Its effect on the slabs is untested.", "warnings": ["Nothing tests how far the two crystals would react in time, or whether this interface could be grown. Other faces, endings or oxygen contents can give very different values."], "caution": "Some of these results are doubtful; see the notes after them.", "substrate": {"formula": "GaN", "space_group": "F-43m", "lattice_lengths_A": [4.497, 4.497, 4.497], "face": "(110)", "cells_in_the_ending": 1, "outer_planes_before_relaxing": "GaN, GaN at 1.6 Å", "on_the_relaxed_bare_face": "each element's outermost atom lies at a depth of 0.0 Å for N and 0.2 Å for Ga", "hse06_gap_eV": 3.0, "r2scan_rvv10_gap_without_spin_orbit_coupling_eV": 2.14, "spin_orbit_coupling_included": true, "bare_ionisation_energy_eV": 6.66, "bare_electron_affinity_eV": 3.66}, "film": {"formula": "ThTe", "space_group": "Pm-3m", "lattice_lengths_A": [3.852, 3.852, 3.852], "face": "(110)", "cells_in_the_ending": 1, "outer_planes_before_relaxing": "ThTe, ThTe at 2.7 Å", "on_the_relaxed_bare_face": "each element's outermost atom lies at a depth of 0.0 Å for Te and 0.3 Å for Th", "note": "The lattice lengths are the unstrained crystal's, and the bare levels the strained film's.", "bare_work_function_eV": 2.65}, "fit": "2 cells of ThTe(110) on 3 of GaN(110), with [1-10] along [1-1-2], in 42.9 Å² and 92 atoms; the film is strained by +1.1% and +1.1% in the plane and −0.8% along its normal", "values": {"electron_barrier_eV": 0.44, "hole_barrier_eV": 2.57, "work_of_separation_J_per_m2": 1.92, "shortest_distance_across_A": 2.22, "interface_dipole_eV": -1.45}, "standard_errors": {}, "definitions": {"electron_barrier_eV": "The substrate's conduction edge less the Fermi level.", "hole_barrier_eV": "The Fermi level less the substrate's valence edge.", "work_of_separation_J_per_m2": "The energy to part the interface into two relaxed slabs, with the film still strained.", "shortest_distance_across_A": "The shortest distance between an atom of the substrate and one of the film.", "interface_dipole_eV": "How far joining raises the film's levels against the substrate's, from where a common vacuum level puts them."}, "search": ["the learned potential PET-MAD, with D3's dispersion, relaxed 32 placings, and has a work of separation of 1.76 J/m² for this one", "GaN ends, before relaxing and in one cell of its face, in GaN, GaN at 1.6 Å", "ThTe ends, before relaxing and in one cell of its face, in ThTe, ThTe at 2.7 Å"], "other_endings": [], "bonding": "shortest distance across 2.22 Å (Th–N, the film's atom first); contacts within 1.17 times their covalent radii and 0.7 Å of both atoms' shortest: Th–N 7.0 per nm² at 2.22–2.56 Å, Th–Ga 4.7 per nm² at 2.77–2.91 Å, Te–Ga 2.3 per nm² at 3.03 Å", "structure": {"cell_A": [[3.18, 4.497, 0.0], [-6.359, 4.497, 0.0], [0.0, 0.0, 44.8]], "symbols": "Ga N Ga N Ga N Ga N Ga N Ga N Ga N Ga N Ga N Ga N Ga N Ga N Ga N Ga N Ga N Ga N Ga N Ga N Ga N Ga N Ga N Ga N Ga N Ga N Ga N Ga N Ga N Ga N Ga N Ga N Ga N Ga N Ga N Ga N Ga N Ga N Th Te Th Te Th Te Th Te Th Te Th Te Th Te Th Te Th Te Th Te", "substrate_atoms": 72, "positions_from_the_learned_potential_A": [[-1.59, 6.96, 7.12], [-3.18, 3.36, 6.89], [-3.18, 4.51, 8.44], [-1.59, 5.61, 8.48], [-1.59, 6.75, 10.1], [-3.18, 7.88, 10.07], [-3.18, 4.5, 11.66], [-1.59, 5.62, 11.66], [-1.59, 6.74, 13.25], [-3.18, 7.87, 13.25], [-0.0, 4.5, 14.84], [-1.59, 5.62, 14.84], [-1.59, 6.74, 16.43], [-3.18, 3.37, 16.43], [-3.18, 4.5, 18.02], [-1.59, 5.62, 18.02], [-1.59, 6.75, 19.6], [-3.19, 7.86, 19.6], [-3.16, 4.52, 21.2], [-1.57, 5.65, 21.22], [-1.56, 6.81, 22.81], [-3.21, 7.84, 22.74], [-3.1, 4.63, 24.51], [-1.43, 5.73, 24.43], [1.59, 2.47, 7.12], [-3.18, 7.86, 6.89], [0.0, 0.02, 8.44], [-4.77, 5.61, 8.48], [1.59, 2.26, 10.1], [0.0, 3.38, 10.07], [0.0, 0.0, 11.66], [-4.77, 5.62, 11.66], [1.59, 2.25, 13.25], [0.0, 3.37, 13.25], [-3.18, 4.5, 14.84], [-4.77, 5.62, 14.84], [1.59, 2.25, 16.43], [-3.18, 7.87, 16.43], [0.0, 0.0, 18.02], [-4.77, 5.62, 18.02], [-4.77, 6.74, 19.59], [-0.0, 3.36, 19.6], [3.17, 4.49, 21.17], [-4.78, 5.6, 21.18], [-4.76, 6.68, 22.77], [-0.01, 3.28, 22.71], [3.03, 4.32, 24.37], [-4.79, 5.73, 24.44], [-1.59, 2.47, 7.12], [0.0, 3.36, 6.89], [0.0, 4.51, 8.44], [1.59, 5.61, 8.48], [-1.59, 2.26, 10.1], [-3.18, 3.38, 10.07], [-0.0, 4.5, 11.66], [-1.59, 1.12, 11.66], [-1.59, 2.25, 13.25], [-3.18, 3.37, 13.25], [3.18, 4.5, 14.84], [1.59, 5.62, 14.84], [-1.59, 2.25, 16.43], [-0.0, 3.37, 16.43], [-0.0, 4.5, 18.02], [-1.59, 1.12, 18.02], [-1.6, 2.25, 19.59], [-3.17, 3.38, 19.63], [-0.01, 4.5, 21.13], [1.57, 5.61, 21.2], [-1.64, 2.25, 22.76], [-3.16, 3.46, 22.85], [-0.05, 4.47, 24.1], [1.5, 5.63, 24.39], [-0.27, 1.03, 37.58], [-0.27, 4.41, 37.91], [1.32, 3.28, 35.13], [-1.86, 2.15, 35.07], [-0.26, 1.03, 32.42], [-0.26, 4.4, 32.42], [1.66, 3.37, 29.68], [-2.16, 2.01, 29.63], [-5.15, 5.33, 26.59], [-0.29, 3.59, 27.0], [-3.45, 3.28, 37.58], [-3.45, 6.65, 37.91], [-1.85, 5.53, 35.13], [-5.04, 4.4, 35.07], [-3.44, 3.27, 32.42], [-3.44, 6.65, 32.42], [-1.85, 5.14, 29.73], [-5.01, 4.69, 29.86], [0.25, 6.52, 26.13], [-2.67, 6.93, 27.31]], "relaxed_positions_A": [[-1.59, 6.96, 7.12], [-3.18, 3.36, 6.89], [-3.18, 4.51, 8.44], [-1.59, 5.61, 8.48], [-1.59, 6.75, 10.1], [-3.18, 7.88, 10.07], [-3.18, 4.5, 11.66], [-1.59, 5.62, 11.66], [-1.59, 6.74, 13.25], [-3.18, 7.87, 13.25], [0.0, 4.5, 14.84], [-1.59, 5.62, 14.84], [-1.59, 6.74, 16.43], [-3.18, 3.37, 16.43], [-3.18, 4.5, 18.02], [-1.59, 5.62, 18.02], [-1.58, 6.75, 19.61], [-3.18, 7.86, 19.6], [-3.16, 4.52, 21.21], [-1.57, 5.65, 21.21], [-1.55, 6.8, 22.82], [-3.21, 7.82, 22.73], [-3.11, 4.63, 24.53], [-1.43, 5.71, 24.42], [1.59, 2.47, 7.12], [-3.18, 7.86, 6.89], [0.0, 0.02, 8.44], [-4.77, 5.61, 8.48], [1.59, 2.26, 10.1], [0.0, 3.38, 10.07], [0.0, 0.0, 11.66], [-4.77, 5.62, 11.66], [1.59, 2.25, 13.25], [0.0, 3.37, 13.25], [-3.18, 4.5, 14.84], [-4.77, 5.62, 14.84], [1.59, 2.25, 16.43], [-3.18, 7.87, 16.43], [0.0, 0.0, 18.02], [-4.77, 5.62, 18.02], [-4.77, 6.74, 19.61], [-0.0, 3.36, 19.6], [3.17, 4.48, 21.18], [-4.78, 5.6, 21.18], [-4.77, 6.66, 22.8], [-0.01, 3.28, 22.72], [3.03, 4.24, 24.42], [-4.8, 5.72, 24.46], [-1.59, 2.47, 7.12], [0.0, 3.36, 6.89], [0.0, 4.51, 8.44], [1.59, 5.61, 8.48], [-1.59, 2.26, 10.1], [-3.18, 3.38, 10.07], [0.0, 4.5, 11.66], [-1.59, 1.12, 11.66], [-1.59, 2.25, 13.25], [-3.18, 3.37, 13.25], [3.18, 4.5, 14.84], [1.59, 5.62, 14.84], [-1.59, 2.25, 16.43], [0.0, 3.37, 16.43], [0.0, 4.5, 18.02], [-1.59, 1.12, 18.02], [-1.6, 2.24, 19.61], [-3.17, 3.38, 19.62], [-0.01, 4.49, 21.16], [1.57, 5.61, 21.2], [-1.64, 2.24, 22.78], [-3.15, 3.46, 22.83], [-0.04, 4.45, 24.16], [1.5, 5.63, 24.41], [0.17, 0.82, 37.7], [0.17, 4.2, 38.04], [1.77, 3.07, 35.25], [-1.42, 1.94, 35.19], [0.18, 0.82, 32.54], [0.18, 4.19, 32.54], [1.85, 3.11, 29.83], [-1.49, 1.91, 29.89], [-5.2, 5.3, 26.6], [-0.17, 3.62, 27.07], [-3.01, 3.07, 37.7], [-3.01, 6.45, 38.04], [-1.41, 5.32, 35.25], [-4.6, 4.19, 35.19], [-3.0, 3.06, 32.54], [-3.0, 6.44, 32.54], [-1.41, 5.23, 29.84], [-4.58, 4.29, 29.97], [0.27, 6.55, 26.14], [-2.64, 6.75, 27.37]], "largest_force_eV_per_A": 0.078}, "notes_on_the_results": {"warnings": ["The joined cell has rearranged, moving an atom of Th in ThTe by 1.4 Å, and another search could end elsewhere."]}, "run_times": ["structure search with the learned potential PET-MAD and D3 (92 atoms): 134 s on 16 vCPUs (Intel Xeon).", "r²SCAN+rVV10 potentials and edges of a bulk crystal in our DFT code (2 atoms): 6 s on 16 vCPUs (AMD EPYC).", "HSE06 band edges of a bulk crystal in our DFT code (2 atoms): 4 s on 16 vCPUs (AMD EPYC).", "r²SCAN+rVV10 relaxation of a slab in our DFT code, 3 runs (20 to 92 atoms): 26 to 417 s each on 16 vCPUs (Intel Xeon).", "r²SCAN+rVV10 single point of a slab in our DFT code, 3 runs (20 to 92 atoms): 28 to 144 s each on 16 vCPUs (Intel Xeon)."]}